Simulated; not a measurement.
{"material": "amorphous Ge₂₈Si₂₀Te₅₂", "family": "chalcogenide glasses", "design": {"Ge": 28, "As": 0, "Sb": 0, "Si": 20, "Ga": 0, "chalcogens": {"Te": 100}}, "nominal_atomic_percent": {"Ge": 28, "Si": 20, "Te": 52.0}, "method": "One small cell of this glass, which a learned potential quenched from the melt. r²SCAN-D3 in the DFT code relaxed the atoms without spin, in a cell whose volume the potential had set, and HSE06 was run on the result. A gap lies between a cell's highest filled and lowest empty levels at Γ. The gap without tail states leaves about four orbitals per hundred atoms out of each band. The formation energy is from the elements' crystals, with no correction. The quench is many orders of magnitude faster than any real melt's, and the glass has no hydrogen or pores, so a deposited film may be denser or lighter. This composition may crystallise or unmix when it is really melted. In tests r²SCAN-D3 lowered the potential's resting cells by 20 to 75 meV/atom, so the potential's structures are approximate.", "check_against_measurements": "None of these values has been checked against measurements.", "atoms_in_the_cell": {"Ge": 22, "Si": 16, "Te": 41}, "shows_crystalline_order": false, "formation_energy_ev_per_atom": 0.062, "r2scan_gap_ev": 0.518, "r2scan_gap_without_tail_states_ev": 1.155, "hse06_gap_ev": 0.771, "hse06_gap_without_tail_states_ev": 1.527, "relaxation": {"converged": true, "steps": 14, "energy_change_ev": -2.384, "largest_force_left_ev_per_angstrom": 0.052}, "structure_from_the_learned_potential": {"cubic_cell_side_angstrom": 13.719, "positions_angstrom": {"Ge": [[13.117, 9.823, 3.238], [6.203, 3.26, 5.12], [2.539, 6.152, 13.175], [10.339, 11.194, 5.456], [3.046, 13.183, 1.697], [0.385, 12.203, 8.258], [1.882, 9.867, 3.033], [8.746, 5.874, 4.016], [5.355, 4.882, 10.371], [2.794, 9.067, 5.238], [1.389, 3.292, 11.276], [4.087, 1.694, 8.259], [5.72, 7.274, 9.687], [9.16, 1.525, 2.974], [8.776, 1.741, 11.951], [1.95, 7.26, 10.921], [10.943, 5.714, 2.773], [12.999, 4.611, 3.672], [6.455, 0.735, 8.511], [10.923, 2.359, 1.464], [3.79, 2.919, 4.352], [3.473, 0.032, 11.928]], "Si": [[8.827, 8.179, 11.888], [9.886, 11.341, 3.069], [2.483, 5.005, 4.462], [9.848, 1.352, 9.738], [9.769, 9.363, 1.718], [8.16, 2.506, 8.635], [2.063, 10.544, 12.62], [10.673, 13.35, 6.394], [10.152, 13.026, 8.657], [3.128, 9.751, 0.899], [8.589, 10.231, 6.748], [12.166, 9.597, 5.494], [12.705, 2.93, 11.837], [9.227, 1.256, 5.396], [9.223, 8.166, 7.742], [10.45, 4.638, 0.686]], "Te": [[6.808, 9.856, 4.967], [8.311, 6.049, 13.413], [4.153, 6.777, 5.056], [1.979, 1.103, 9.829], [0.5, 9.595, 6.992], [10.981, 7.363, 6.019], [3.625, 11.296, 10.799], [8.174, 12.966, 2.117], [3.786, 1.962, 1.89], [7.812, 7.821, 2.226], [9.31, 3.509, 6.582], [6.593, 9.117, 11.278], [1.927, 12.353, 3.865], [12.974, 2.089, 3.056], [7.94, 4.153, 10.617], [10.429, 7.778, 9.956], [7.923, 11.785, 8.662], [0.491, 4.819, 5.995], [2.877, 1.114, 6.004], [1.331, 5.562, 2.29], [7.494, 3.629, 2.71], [4.588, 10.69, 6.352], [3.415, 8.228, 8.952], [7.2, 6.697, 7.547], [4.969, 11.474, 1.148], [11.876, 2.817, 9.435], [9.692, 10.267, 13.07], [11.721, 0.949, 13.111], [12.146, 12.092, 2.259], [11.955, 11.776, 9.848], [4.491, 4.222, 7.957], [3.889, 3.928, 12.419], [4.356, 7.582, 0.654], [6.613, 0.266, 11.24], [11.95, 7.988, 1.688], [6.742, 0.608, 5.538], [1.167, 12.809, 13.479], [12.26, 5.245, 12.782], [13.099, 0.152, 6.332], [0.76, 5.304, 9.662], [0.232, 9.127, 11.637]]}}, "structure_relaxed_by_dft": {"cubic_cell_side_angstrom": 13.719, "positions_angstrom": {"Ge": [[13.015, 9.74, 3.288], [6.202, 3.454, 5.074], [2.871, 5.492, 13.34], [10.139, 11.114, 5.36], [3.027, 13.147, 1.837], [0.246, 12.5, 8.008], [1.762, 9.895, 3.072], [8.634, 5.916, 4.084], [5.74, 4.828, 10.39], [2.574, 9.128, 5.319], [1.502, 3.199, 11.771], [4.076, 1.801, 8.23], [5.83, 7.187, 9.72], [9.088, 1.565, 2.787], [8.658, 1.965, 11.799], [2.28, 6.829, 11.243], [10.808, 5.787, 2.781], [12.933, 4.763, 3.558], [6.493, 1.091, 8.266], [10.845, 2.466, 1.299], [3.769, 3.051, 4.301], [3.867, 0.092, 12.113]], "Si": [[9.064, 7.965, 11.882], [9.862, 11.364, 2.958], [2.301, 5.11, 4.524], [9.825, 1.312, 9.691], [9.58, 9.382, 1.723], [8.419, 2.585, 8.342], [2.265, 10.517, 12.751], [10.516, 13.321, 6.23], [10.012, 13.029, 8.514], [3.178, 9.667, 1.041], [8.398, 10.217, 6.739], [12.0, 9.532, 5.479], [12.784, 2.795, 11.777], [9.112, 1.189, 5.184], [9.107, 8.188, 7.77], [10.574, 4.78, 0.611]], "Te": [[6.438, 9.972, 5.138], [8.465, 5.873, 13.295], [3.901, 6.827, 5.41], [2.305, 1.066, 10.04], [0.386, 9.647, 6.935], [10.813, 7.311, 6.054], [3.969, 11.288, 11.086], [8.197, 12.963, 1.918], [3.377, 2.024, 1.829], [7.702, 8.054, 2.626], [9.636, 3.416, 6.255], [6.811, 8.891, 11.359], [1.655, 12.399, 3.865], [13.012, 2.315, 2.696], [8.353, 4.311, 10.188], [10.553, 7.745, 9.841], [7.703, 11.906, 8.532], [0.235, 4.76, 5.966], [2.884, 1.208, 5.987], [1.178, 6.095, 2.455], [7.368, 3.556, 2.559], [4.16, 10.783, 6.603], [3.451, 8.044, 9.22], [7.134, 6.677, 7.48], [4.955, 11.372, 1.589], [12.046, 2.446, 9.382], [9.676, 10.164, 13.05], [11.505, 0.936, 13.038], [12.191, 12.031, 2.308], [11.837, 11.509, 9.313], [4.4, 4.324, 8.185], [5.023, 3.952, 12.649], [4.344, 7.476, 0.857], [6.544, 0.476, 10.892], [11.791, 8.022, 1.681], [6.574, 0.744, 5.385], [1.326, 12.804, 13.496], [12.435, 5.179, 12.734], [12.878, 0.388, 6.165], [0.82, 5.07, 9.945], [0.577, 8.821, 11.925]]}}, "run_times": ["a learned potential's quench at 0.5 K/ps in LAMMPS, 4 melts to a run, 4 runs (400 atoms): 6,197 to 6,315 s each on 4 vCPUs (AMD EPYC).", "a learned potential's quench of 6 small cells in LAMMPS (79 atoms): 292 s on 4 vCPUs (AMD EPYC).", "r²SCAN-D3 relaxation, 6 runs (79 to 81 atoms): 138 to 391 s each on 16 vCPUs (AMD EPYC).", "r²SCAN-D3 single point, 6 runs (79 to 81 atoms): 9 to 16 s each on 16 vCPUs (AMD EPYC).", "HSE06 single point, 6 runs (79 to 81 atoms): 24 to 54 s each on 16 vCPUs (AMD EPYC, Intel Xeon)."]}